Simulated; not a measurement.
{"series": "Thermal ALD on IrAl(110) from Ir(C2H4)2Cp", "what_changes": "the co-reactant", "about": "These values are gathered from the members' own records, and the series may have further members that aren't given here. A pair of members is compared in the methods that have both. The methods disagree on it if two put it in opposite orders, each by more than any stated margin, and it's otherwise too close to tell if one is within that margin. Signs are counted likewise. A percentage is null where the mean size is within the margin. Agreement between methods doesn't show that they're right.", "quantities": [{"quantity": "the lowest temperature at which the film grows, limited or not, in K", "methods_and_checks": ["Our own mean-field simulations of thermal ALD on one face of the film, every 25 °C from 50 to 650 °C, with rate constants from plane-wave DFT: rev-vdW-DF2's structures and vibrations, and each functional's single points. Doses are 10 Pa of the precursor for 2 s and 100 Pa of each co-reactant for 10 s. optB88-vdW is close kin to rev-vdW-DF2, and RPBE has no dispersion, which can give a molecule a false barrier to landing. The model has only the film's own surface and buries free carbon only where a quantity says so, so it can miss the decomposition that ends a real window. It assumes that by-products never return, so that an uphill cycle can run, that a dose of Si or B limits itself, and that just one layer of a compound film can react in a cycle, and mixes freely. It also assumes that H and a co-reactant's own species don't crowd the precursor's, though in DFT's layers they do. Many windows rest on that, so a note gives rev-vdW-DF2's value with shared crowding where it differs. Each cycle has its own list of steps, whose choice can change a carbon-bearing precursor's growth hundreds of times, and decide whether there is any. A full layer can jam, since a step's products need their whole size in it, which can give a false lack of growth. Growth counts as the film's where it's near its composition, the precursor doesn't go on depositing with its residues, and no one foreign solid stays favoured, with over one atom a nm² of its foreign elements on the face, through all the doses (in unlimited growth, the precursor's) of the last cycle, or of most of the last ones where they swing. One usually is after some dose, so a real film may be impure. Growth doesn't count as self-limited where a longer dose of the precursor, or of a co-reactant with Al or Zn, was found to raise the deposit steeply, to several layers. All four functionals put every checked deposition from a halide, a carbonyl or RuO4 too far uphill, by about half of its enthalpy's mean size, so a lack of growth, or etching, may be false even where they agree. This model missed our pass mark against published processes (70% of each outcome right, and temperatures within 50 K, better than guessing their median and 75% in order). So did an earlier version, whose cases guided its changes. It ran at its own doses, on flat faces, and is fitted to no case, but wasn't built blind to any. Growth counted, self-limited or not, at any temperature that the paper tried, unless one foreign solid stayed favoured. The figures are rev-vdW-DF2's. Its new cases are too few for a pass. Of 6 processes that grew the metal, it grew it in 3, but all of those are just old cases with one more dose. In 6 that grew an oxide or a nitride, it grew no metal, but nothing else either. For 7 precursors, its temperatures of decomposition were a mean 219 K from the published ones (42% of the absolute temperature; +162 K with its sign), or 120 K (23%; +40 K) if their carbon can become graphite, against 85 K for guessing their median. Many of the published ones are only upper bounds, and one is disputed. On the old cases, which are no test of the changes, it grew the metal in 19 of the 24 that did (RPBE in 4, and rev-vdW-DF2 in 2 if every adsorbate crowds every other), and wrongly in 3 of the 11 that didn't. It was off by 78 K (16%; +58 K) in 18 lowest reported temperatures of growth, against 47 K for guessing, and by 267 K (50%; +255 K) in 8 of decomposition, or 126 K (24%; +37 K) with graphite, against 86 K. Temperatures outside 50 to 650 °C count as those ends, and without graphite 9 of the 15 precursors didn't decompose below 650 °C. Most of the processes that grew the metal burn the ligands of Ru, Rh or Ir, and none confirms the model's growth from a chloride, or of a silicide or an aluminide. The model also missed our pass mark on published processes for Co, Cu, Ni, Pt, W and four nitrides, with no silicide or aluminide among them. They were listed beforehand, but the model was then changed after runs on closely related cycles, and a few weren't calculated. In rev-vdW-DF2 it grew the metal in 13 of 15 that did (7 if every adsorbate crowds every other, and 4 in RPBE), though two of those were only a Cu precursor's own decomposition. The count stayed at 13 until more of nitrogen's steps were added, which made it 14, but that came after these results had been seen, so the gain is no test. It grew the metal in just 2 of 12 more that had been set aside as poorer tests. It grew a conducting nitride in 2 of 10 that did, and only from 450 °C. Of 28 that gave an oxide, another nitride or nothing, it wrongly grew the conductor in 11 (4 with that crowding), and nothing in 14. With O₂ or O₃ as the only co-reactant, all 12 processes of Co, Cu, Ni and W really gave oxides, but it gave the metal in 7. It was off by a mean 122 K (23% of the absolute temperature; +89 K with its sign) in 11 lowest reported temperatures of growth, most of all on the nitrides, against 79 K for guessing their median. In 11 temperatures of decomposition, many only bounds and none on Cu or Ni, it was off by 264 K (51%; +264 K), or 135 K (26%; +84 K) with graphite, against 66 K. Those figures count as 650 °C the 2 that didn't grow below that, and the 7 that didn't decompose (1 with graphite)."], "members": [{"member": "Al(C2H5)3", "note": "None up to 923 K in rev-vdW-DF2, r²SCAN+rVV10, optB88-vdW and RPBE. The precursor's carbon has no sink in the model's main runs, so any that stays shuts the face, and limits the growth by assumption. A lack of deposition by the precursor alone, or a window's upper end, is therefore no sign that it's stable. In the other limit, if its carbon can also become graphite with no barrier, which may be too easy, the precursor alone first goes on depositing at 425 °C in rev-vdW-DF2. Only bare C atoms and chains become graphite, so any other fragments can jam the face, and delay that by over 100 K."}, {"member": "Al(CH3)2Cl and then H2", "note": "None up to 923 K in RPBE. With shared crowding, 648 K. The cycles already deposit from 423 K in optB88-vdW (solid C), and only the favouring of that solid keeps this from counting. How much of it would form wasn't calculated. At 300 °C rev-vdW-DF2 favours solid C after Ir(C2H4)2Cp, by 0.98 eV an atom; and C after Al(CH3)2Cl, by 1.80 eV an atom. The model keeps such atoms on top, for another dose to remove, so a real film may be less pure, or that solid. The precursor's carbon has no sink in the model's main runs, so any that stays shuts the face, and limits the growth by assumption. A lack of deposition by the precursor alone, or a window's upper end, is therefore no sign that it's stable. In the other limit, if its carbon can also become graphite with no barrier, which may be too easy, the precursor alone first goes on depositing at 425 °C in rev-vdW-DF2. Only bare C atoms and chains become graphite, so any other fragments can jam the face, and delay that by over 100 K.", "rev-vdW-DF2": 398.0, "r²SCAN+rVV10": 423.0, "optB88-vdW": 573.0}, {"member": "Al(CH3)3", "note": "None up to 923 K in rev-vdW-DF2, r²SCAN+rVV10, optB88-vdW and RPBE. The precursor's carbon has no sink in the model's main runs, so any that stays shuts the face, and limits the growth by assumption. A lack of deposition by the precursor alone, or a window's upper end, is therefore no sign that it's stable. In the other limit, if its carbon can also become graphite with no barrier, which may be too easy, the precursor alone first goes on depositing at 425 °C in rev-vdW-DF2. Only bare C atoms and chains become graphite, so any other fragments can jam the face, and delay that by over 100 K."}, {"member": "Al(CH3)3 and then H2", "note": "None up to 923 K in rev-vdW-DF2, optB88-vdW and RPBE. With shared crowding, 648 K. The cycles already deposit from 548 K in rev-vdW-DF2 (solid C) and 573 K in optB88-vdW (solid C), and only the favouring of that solid keeps this from counting. How much of it would form wasn't calculated. The precursor's carbon has no sink in the model's main runs, so any that stays shuts the face, and limits the growth by assumption. A lack of deposition by the precursor alone, or a window's upper end, is therefore no sign that it's stable. In the other limit, if its carbon can also become graphite with no barrier, which may be too easy, the precursor alone first goes on depositing at 425 °C in rev-vdW-DF2. Only bare C atoms and chains become graphite, so any other fragments can jam the face, and delay that by over 100 K.", "r²SCAN+rVV10": 548.0}, {"member": "Al(CH3CH(CH2)CH3)3", "note": "None up to 923 K in rev-vdW-DF2, r²SCAN+rVV10, optB88-vdW and RPBE. The precursor's carbon has no sink in the model's main runs, so any that stays shuts the face, and limits the growth by assumption. A lack of deposition by the precursor alone, or a window's upper end, is therefore no sign that it's stable. In the other limit, if its carbon can also become graphite with no barrier, which may be too easy, the precursor alone first goes on depositing at 425 °C in rev-vdW-DF2. Only bare C atoms and chains become graphite, so any other fragments can jam the face, and delay that by over 100 K."}, {"member": "Al(N(CH3)2)3 and then H2", "note": "None up to 923 K in RPBE. With shared crowding, 723 K. The cycles already deposit from 423 K in rev-vdW-DF2 (solid C), 448 K in r²SCAN+rVV10 (solid C) and 423 K in optB88-vdW (solid AlN), and only the favouring of that solid keeps this from counting. How much of it would form wasn't calculated. At 325 °C, in most or all of the last cycles, rev-vdW-DF2 favours solid C after Ir(C2H4)2Cp, by 1.14 eV an atom; and C after Al(N(CH3)2)3, by 1.51 eV an atom. The model keeps such atoms on top, for another dose to remove, so a real film may be less pure, or that solid. The precursor's carbon has no sink in the model's main runs, so any that stays shuts the face, and limits the growth by assumption. A lack of deposition by the precursor alone, or a window's upper end, is therefore no sign that it's stable. In the other limit, if its carbon can also become graphite with no barrier, which may be too easy, the precursor alone first goes on depositing at 425 °C in rev-vdW-DF2. Only bare C atoms and chains become graphite, so any other fragments can jam the face, and delay that by over 100 K. At 350 °C in optB88-vdW the cycles don't settle, but swing, and their mean is given. Such swings need the model's uniform layer, and may not be real.", "rev-vdW-DF2": 573.0, "r²SCAN+rVV10": 598.0, "optB88-vdW": 548.0}, {"member": "AlCl3 and then H2", "note": "None up to 923 K in optB88-vdW and RPBE. With shared crowding, none. At 300 °C rev-vdW-DF2 favours solid C after Ir(C2H4)2Cp, by 0.99 eV an atom; and C after AlCl3, by 1.07 eV an atom. The model keeps such atoms on top, for another dose to remove, so a real film may be less pure, or that solid. The precursor's carbon has no sink in the model's main runs, so any that stays shuts the face, and limits the growth by assumption. A lack of deposition by the precursor alone, or a window's upper end, is therefore no sign that it's stable. In the other limit, if its carbon can also become graphite with no barrier, which may be too easy, the precursor alone first goes on depositing at 425 °C in rev-vdW-DF2. Only bare C atoms and chains become graphite, so any other fragments can jam the face, and delay that by over 100 K.", "rev-vdW-DF2": 548.0, "r²SCAN+rVV10": 598.0}, {"member": "AlH(CH3)2", "note": "None up to 923 K in rev-vdW-DF2, r²SCAN+rVV10, optB88-vdW and RPBE. The precursor's carbon has no sink in the model's main runs, so any that stays shuts the face, and limits the growth by assumption. A lack of deposition by the precursor alone, or a window's upper end, is therefore no sign that it's stable. In the other limit, if its carbon can also become graphite with no barrier, which may be too easy, the precursor alone first goes on depositing at 425 °C in rev-vdW-DF2. Only bare C atoms and chains become graphite, so any other fragments can jam the face, and delay that by over 100 K."}, {"member": "AlH3(N(CH3)3)", "note": "None up to 923 K in rev-vdW-DF2, r²SCAN+rVV10, optB88-vdW and RPBE. The precursor's carbon has no sink in the model's main runs, so any that stays shuts the face, and limits the growth by assumption. A lack of deposition by the precursor alone, or a window's upper end, is therefore no sign that it's stable. In the other limit, if its carbon can also become graphite with no barrier, which may be too easy, the precursor alone first goes on depositing at 425 °C in rev-vdW-DF2. Only bare C atoms and chains become graphite, so any other fragments can jam the face, and delay that by over 100 K."}, {"member": "AlI3 and then H2", "note": "None up to 923 K in RPBE. With shared crowding, 423 K. The model keeps such atoms on top, for another dose to remove, so a real film may be less pure, or that solid. The precursor's carbon has no sink in the model's main runs, so any that stays shuts the face, and limits the growth by assumption. A lack of deposition by the precursor alone, or a window's upper end, is therefore no sign that it's stable. In the other limit, if its carbon can also become graphite with no barrier, which may be too easy, the precursor alone first goes on depositing at 425 °C in rev-vdW-DF2. Only bare C atoms and chains become graphite, so any other fragments can jam the face, and delay that by over 100 K.", "rev-vdW-DF2": 398.0, "r²SCAN+rVV10": 423.0, "optB88-vdW": 398.0}], "agreement": {"margin": 25.0, "all methods": {"on_each_member's_sign": {"agree": 4, "disagree": 0}, "on_each_pair's_order": {"agree": 3, "disagree": 0, "too_close_to_tell": 3}}, "rev-vdW-DF2 against r²SCAN+rVV10": {"on_each_member's_sign": {"agree": 4, "disagree": 0}, "on_each_pair's_order": {"agree": 4, "disagree": 0, "too_close_to_tell": 2}, "mean_difference": -31.2, "mean_absolute_difference_as_percent_of_the_mean_size": 6.1, "mean_absolute_difference_in_changes_between_members_as_percent_of_their_mean_size": 10.7}, "optB88-vdW against r²SCAN+rVV10": {"on_each_member's_sign": {"agree": 3, "disagree": 0}, "on_each_pair's_order": {"agree": 1, "disagree": 0, "too_close_to_tell": 2}, "mean_difference": 25.0, "mean_absolute_difference_as_percent_of_the_mean_size": 15.6, "mean_absolute_difference_in_changes_between_members_as_percent_of_their_mean_size": 114.3}}}, {"quantity": "the width of the film's window of self-limited growth up to 400 °C, in K (25 for each temperature in it)", "methods_and_checks": ["Our own mean-field simulations of thermal ALD on one face of the film, every 25 °C from 50 to 650 °C, with rate constants from plane-wave DFT: rev-vdW-DF2's structures and vibrations, and each functional's single points. Doses are 10 Pa of the precursor for 2 s and 100 Pa of each co-reactant for 10 s. optB88-vdW is close kin to rev-vdW-DF2, and RPBE has no dispersion, which can give a molecule a false barrier to landing. The model has only the film's own surface and buries free carbon only where a quantity says so, so it can miss the decomposition that ends a real window. It assumes that by-products never return, so that an uphill cycle can run, that a dose of Si or B limits itself, and that just one layer of a compound film can react in a cycle, and mixes freely. It also assumes that H and a co-reactant's own species don't crowd the precursor's, though in DFT's layers they do. Many windows rest on that, so a note gives rev-vdW-DF2's value with shared crowding where it differs. Each cycle has its own list of steps, whose choice can change a carbon-bearing precursor's growth hundreds of times, and decide whether there is any. A full layer can jam, since a step's products need their whole size in it, which can give a false lack of growth. Growth counts as the film's where it's near its composition, the precursor doesn't go on depositing with its residues, and no one foreign solid stays favoured, with over one atom a nm² of its foreign elements on the face, through all the doses (in unlimited growth, the precursor's) of the last cycle, or of most of the last ones where they swing. One usually is after some dose, so a real film may be impure. Growth doesn't count as self-limited where a longer dose of the precursor, or of a co-reactant with Al or Zn, was found to raise the deposit steeply, to several layers. All four functionals put every checked deposition from a halide, a carbonyl or RuO4 too far uphill, by about half of its enthalpy's mean size, so a lack of growth, or etching, may be false even where they agree. This model missed our pass mark against published processes (70% of each outcome right, and temperatures within 50 K, better than guessing their median and 75% in order). So did an earlier version, whose cases guided its changes. It ran at its own doses, on flat faces, and is fitted to no case, but wasn't built blind to any. Growth counted, self-limited or not, at any temperature that the paper tried, unless one foreign solid stayed favoured. The figures are rev-vdW-DF2's. Its new cases are too few for a pass. Of 6 processes that grew the metal, it grew it in 3, but all of those are just old cases with one more dose. In 6 that grew an oxide or a nitride, it grew no metal, but nothing else either. For 7 precursors, its temperatures of decomposition were a mean 219 K from the published ones (42% of the absolute temperature; +162 K with its sign), or 120 K (23%; +40 K) if their carbon can become graphite, against 85 K for guessing their median. Many of the published ones are only upper bounds, and one is disputed. On the old cases, which are no test of the changes, it grew the metal in 19 of the 24 that did (RPBE in 4, and rev-vdW-DF2 in 2 if every adsorbate crowds every other), and wrongly in 3 of the 11 that didn't. It was off by 78 K (16%; +58 K) in 18 lowest reported temperatures of growth, against 47 K for guessing, and by 267 K (50%; +255 K) in 8 of decomposition, or 126 K (24%; +37 K) with graphite, against 86 K. Temperatures outside 50 to 650 °C count as those ends, and without graphite 9 of the 15 precursors didn't decompose below 650 °C. Most of the processes that grew the metal burn the ligands of Ru, Rh or Ir, and none confirms the model's growth from a chloride, or of a silicide or an aluminide. The model also missed our pass mark on published processes for Co, Cu, Ni, Pt, W and four nitrides, with no silicide or aluminide among them. They were listed beforehand, but the model was then changed after runs on closely related cycles, and a few weren't calculated. In rev-vdW-DF2 it grew the metal in 13 of 15 that did (7 if every adsorbate crowds every other, and 4 in RPBE), though two of those were only a Cu precursor's own decomposition. The count stayed at 13 until more of nitrogen's steps were added, which made it 14, but that came after these results had been seen, so the gain is no test. It grew the metal in just 2 of 12 more that had been set aside as poorer tests. It grew a conducting nitride in 2 of 10 that did, and only from 450 °C. Of 28 that gave an oxide, another nitride or nothing, it wrongly grew the conductor in 11 (4 with that crowding), and nothing in 14. With O₂ or O₃ as the only co-reactant, all 12 processes of Co, Cu, Ni and W really gave oxides, but it gave the metal in 7. It was off by a mean 122 K (23% of the absolute temperature; +89 K with its sign) in 11 lowest reported temperatures of growth, most of all on the nitrides, against 79 K for guessing their median. In 11 temperatures of decomposition, many only bounds and none on Cu or Ni, it was off by 264 K (51%; +264 K), or 135 K (26%; +84 K) with graphite, against 66 K. Those figures count as 650 °C the 2 that didn't grow below that, and the 7 that didn't decompose (1 with graphite)."], "members": [{"member": "Al(C2H5)3", "note": "The precursor's carbon has no sink in the model's main runs, so any that stays shuts the face, and limits the growth by assumption. A lack of deposition by the precursor alone, or a window's upper end, is therefore no sign that it's stable. In the other limit, if its carbon can also become graphite with no barrier, which may be too easy, the precursor alone first goes on depositing at 425 °C in rev-vdW-DF2. Only bare C atoms and chains become graphite, so any other fragments can jam the face, and delay that by over 100 K.", "rev-vdW-DF2": 0.0, "r²SCAN+rVV10": 0.0, "optB88-vdW": 0.0, "RPBE": 0.0}, {"member": "Al(CH3)2Cl and then H2", "note": "With shared crowding, 50 K. At 300 °C rev-vdW-DF2 favours solid C after Ir(C2H4)2Cp, by 0.98 eV an atom; and C after Al(CH3)2Cl, by 1.80 eV an atom. The model keeps such atoms on top, for another dose to remove, so a real film may be less pure, or that solid. The precursor's carbon has no sink in the model's main runs, so any that stays shuts the face, and limits the growth by assumption. A lack of deposition by the precursor alone, or a window's upper end, is therefore no sign that it's stable. In the other limit, if its carbon can also become graphite with no barrier, which may be too easy, the precursor alone first goes on depositing at 425 °C in rev-vdW-DF2. Only bare C atoms and chains become graphite, so any other fragments can jam the face, and delay that by over 100 K.", "r²SCAN+rVV10": 275.0, "optB88-vdW": 25.0, "RPBE": 0.0}, {"member": "Al(CH3)3", "note": "The precursor's carbon has no sink in the model's main runs, so any that stays shuts the face, and limits the growth by assumption. A lack of deposition by the precursor alone, or a window's upper end, is therefore no sign that it's stable. In the other limit, if its carbon can also become graphite with no barrier, which may be too easy, the precursor alone first goes on depositing at 425 °C in rev-vdW-DF2. Only bare C atoms and chains become graphite, so any other fragments can jam the face, and delay that by over 100 K.", "rev-vdW-DF2": 0.0, "r²SCAN+rVV10": 0.0, "optB88-vdW": 0.0, "RPBE": 0.0}, {"member": "Al(CH3)3 and then H2", "note": "With shared crowding, 50 K. The precursor's carbon has no sink in the model's main runs, so any that stays shuts the face, and limits the growth by assumption. A lack of deposition by the precursor alone, or a window's upper end, is therefore no sign that it's stable. In the other limit, if its carbon can also become graphite with no barrier, which may be too easy, the precursor alone first goes on depositing at 425 °C in rev-vdW-DF2. Only bare C atoms and chains become graphite, so any other fragments can jam the face, and delay that by over 100 K.", "rev-vdW-DF2": 0.0, "r²SCAN+rVV10": 25.0, "optB88-vdW": 0.0, "RPBE": 0.0}, {"member": "Al(CH3CH(CH2)CH3)3", "note": "The precursor's carbon has no sink in the model's main runs, so any that stays shuts the face, and limits the growth by assumption. A lack of deposition by the precursor alone, or a window's upper end, is therefore no sign that it's stable. In the other limit, if its carbon can also become graphite with no barrier, which may be too easy, the precursor alone first goes on depositing at 425 °C in rev-vdW-DF2. Only bare C atoms and chains become graphite, so any other fragments can jam the face, and delay that by over 100 K.", "rev-vdW-DF2": 0.0, "r²SCAN+rVV10": 0.0, "optB88-vdW": 0.0, "RPBE": 0.0}, {"member": "Al(N(CH3)2)3 and then H2", "note": "With shared crowding, 0 K. At 325 °C, in most or all of the last cycles, rev-vdW-DF2 favours solid C after Ir(C2H4)2Cp, by 1.14 eV an atom; and C after Al(N(CH3)2)3, by 1.51 eV an atom. The model keeps such atoms on top, for another dose to remove, so a real film may be less pure, or that solid. The precursor's carbon has no sink in the model's main runs, so any that stays shuts the face, and limits the growth by assumption. A lack of deposition by the precursor alone, or a window's upper end, is therefore no sign that it's stable. In the other limit, if its carbon can also become graphite with no barrier, which may be too easy, the precursor alone first goes on depositing at 425 °C in rev-vdW-DF2. Only bare C atoms and chains become graphite, so any other fragments can jam the face, and delay that by over 100 K. At 350 °C in optB88-vdW the cycles don't settle, but swing, and their mean is given. Such swings need the model's uniform layer, and may not be real.", "rev-vdW-DF2": 75.0, "r²SCAN+rVV10": 75.0, "optB88-vdW": 50.0, "RPBE": 0.0}, {"member": "AlCl3 and then H2", "note": "With shared crowding, 0 K. At 300 °C rev-vdW-DF2 favours solid C after Ir(C2H4)2Cp, by 0.99 eV an atom; and C after AlCl3, by 1.07 eV an atom. The model keeps such atoms on top, for another dose to remove, so a real film may be less pure, or that solid. The precursor's carbon has no sink in the model's main runs, so any that stays shuts the face, and limits the growth by assumption. A lack of deposition by the precursor alone, or a window's upper end, is therefore no sign that it's stable. In the other limit, if its carbon can also become graphite with no barrier, which may be too easy, the precursor alone first goes on depositing at 425 °C in rev-vdW-DF2. Only bare C atoms and chains become graphite, so any other fragments can jam the face, and delay that by over 100 K.", "rev-vdW-DF2": 50.0, "r²SCAN+rVV10": 100.0, "optB88-vdW": 0.0, "RPBE": 0.0}, {"member": "AlH(CH3)2", "note": "The precursor's carbon has no sink in the model's main runs, so any that stays shuts the face, and limits the growth by assumption. A lack of deposition by the precursor alone, or a window's upper end, is therefore no sign that it's stable. In the other limit, if its carbon can also become graphite with no barrier, which may be too easy, the precursor alone first goes on depositing at 425 °C in rev-vdW-DF2. Only bare C atoms and chains become graphite, so any other fragments can jam the face, and delay that by over 100 K.", "rev-vdW-DF2": 0.0, "r²SCAN+rVV10": 0.0, "optB88-vdW": 0.0, "RPBE": 0.0}, {"member": "AlH3(N(CH3)3)", "note": "The precursor's carbon has no sink in the model's main runs, so any that stays shuts the face, and limits the growth by assumption. A lack of deposition by the precursor alone, or a window's upper end, is therefore no sign that it's stable. In the other limit, if its carbon can also become graphite with no barrier, which may be too easy, the precursor alone first goes on depositing at 425 °C in rev-vdW-DF2. Only bare C atoms and chains become graphite, so any other fragments can jam the face, and delay that by over 100 K.", "rev-vdW-DF2": 0.0, "r²SCAN+rVV10": 0.0, "optB88-vdW": 0.0, "RPBE": 0.0}, {"member": "AlI3 and then H2", "note": "With shared crowding, 275 K. The model keeps such atoms on top, for another dose to remove, so a real film may be less pure, or that solid. The precursor's carbon has no sink in the model's main runs, so any that stays shuts the face, and limits the growth by assumption. A lack of deposition by the precursor alone, or a window's upper end, is therefore no sign that it's stable. In the other limit, if its carbon can also become graphite with no barrier, which may be too easy, the precursor alone first goes on depositing at 425 °C in rev-vdW-DF2. Only bare C atoms and chains become graphite, so any other fragments can jam the face, and delay that by over 100 K.", "r²SCAN+rVV10": 275.0, "RPBE": 0.0}]}]}